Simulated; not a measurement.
{"formula": "RaMoN3", "space_group": "C2/m", "property": "Bader charges", "method": {"name": "r²SCAN, with Bader's analysis of the density", "program": "our DFT code", "known_error": "In our tests on over 100 crystals, our DFT code's and VASP's mean charges of an element differed by 0.01 e in the median, and by about 0.3 e at most, in perchlorates, where our DFT code's match a calculation with all the electrons."}, "notes": ["Sites are numbered by element in the order of the structure's list, and are given only where an element's atoms differ by 0.05 e or more.", "A Bader charge is not an oxidation state: in a salt it's usually smaller, and in an alloy it also counts how the atoms share the space.", "Our own script averages the atoms' charges, and gives any maximum of the density on a bond between two like atoms of a non-metal or metalloid to those atoms.", "The values leave out spin–orbit coupling.", "The remaining notes are on the crystal's structure and ground state.", "Nearly all the compounds of Ra from which the hull is built are copies of like elements' compounds, so a missing competing phase is likelier than usual."], "values": {"mean_charges_e": {"Ra": 1.56, "Mo": 2.19, "N": -1.25}, "charges_of_unlike_sites_e": {"N1": -1.48, "N2": -1.38, "N3": -0.89}, "mean_basin_volumes_Å3": {"Ra": 29.2, "Mo": 11.6, "N": 15.5}}, "structure": {"cell": {"a": 13.611, "b": 3.954, "c": 6.719, "beta": 105.02}, "sites": [["Ra", "4i", 0.1036, 0, 0.3184], ["Mo", "4i", 0.3376, 0, 0.1164], ["N", "4i", 0.1883, 0, 0.9814], ["N", "4i", 0.3525, 0, 0.3856], ["N", "4i", 0.4698, 0, 0.0621]], "relaxed_in": "r²SCAN", "starting_structure": "a guess, made by putting other elements into another crystal's structure, with its cell estimated from like compounds, by learned potentials and a fit to DFT's volumes"}, "ground_state": {"method": "r²SCAN", "program": "our DFT code", "energy_above_hull_meV_per_atom": 37, "magnetic_order": "none"}, "notes_on_the_results": {"notes": ["The remaining notes are on the crystal's structure and ground state.", "At its size, the gap in r²SCAN is typically 20 to 40% too narrow, by our tests, and can be under half the real one."]}, "run_times": {"this_property": ["Our DFT code, r²SCAN single point with Bader charges (10 atoms, 225 k-points): 37 s on 4 vCPUs (Intel Xeon)."]}}